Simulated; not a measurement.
{"reaction": "Zn(CH3)2 + SiH3N(CH3)2 → Zn(N(CH3)2)(CH3) + SiH3CH3", "what": "Exchange of ligands in the gas: CH3 on Zn changes places with N(CH3)2 on the Si of SiH3N(CH3)2.", "about": "One reaction of two uncharged molecules in the gas. The first is a precursor for atomic layer or chemical vapour deposition, a fragment of one or the product of its earlier exchanges, and the other a co-reactant, etchant, by-product or radical that it may meet. Such reactions run where doses overlap, and are only analogues of those on a surface. The reaction was listed by rule, so the same pair may react faster in another way, and its molecules may never have been made. Each is taken as a monomer, though some, such as BH3 and many of Al's, dimerise. Formulas show which atoms are joined, and no multiple bonds.", "method": {"program": "PySCF 2.15.1, in Gaussian basis sets with density fitting. Elements beyond Kr have scalar-relativistic core potentials, and lighter ones no relativity.", "search": "The learned potential OrbMol-v2 searched each molecule's shapes, conformers and spins. It sought the path from random guesses with the bonds half made, and by drawing the free molecules together, and followed each saddle down on both sides. Isomers of one complex are taken to interconvert freely.", "structures": "The lowest few forms of each molecule and the lowest path's saddles were relaxed in ωB97X-D3(BJ), in def2-TZVP with def2-SVP on C and H. So were that path's intermediates, and the reactants' complex and the deepest one where the potential binds them by over 34 kJ/mol, in one whole spin. That functional also gave the harmonic vibrations (by finite differences), the dipoles, the Mayer bond orders and the Hirshfeld charges, whose free atoms are spherical, spin-restricted Hartree–Fock ones.", "energies": "Single points on those structures in def2-TZVPD, with no counterpoise correction. ωB97M-V is the main method, and each molecule has the spin that is lowest in it. Open shells are unrestricted, and so is a singlet saddle, pair's complex or molecule with a partly filled d shell, where ωB97X-D3(BJ) finds that lower. Those states were tested for stability only in that functional, from which the others start. The d⁰ molecules of Cr, Ru and Os were tested too, unless a doubt says otherwise, but are taken as open shells only where all four functionals prefer that by 8 kJ/mol or more, since exact exchange favours it. Other singlet molecules are restricted and untested. r²SCAN has no exact exchange, and usually puts barriers too low. Spin–orbit coupling is left out, but for the levels of free O, OH and halogen atoms, which are from separate first-order PBE0 runs in our DFT code.", "CCSD(T)": "On restricted Hartree–Fock orbitals with a frozen core, in def2-TZVPP, plus MP2's change on going to def2-QZVPP. It isn't extrapolated to a complete basis. Transition metals' outer s and p shells, and the d shells of Ga to Br and In to I, are correlated in these valence bases with no counterpoise correction, which overbinds their saddles and complexes (by up to 26 kJ/mol, or 39%, in a few tests in MP2).", "thermal_terms": "Ideal gases at 1 bar, of rigid rotors with unscaled harmonic vibrations, each in one conformer. The entropy of modes under about 100 cm⁻¹ is damped by Grimme's formula. All the methods share these terms.", "rates": "Transition-state theory from the free reactants over each saddle, with Eckart's tunnelling. That is in series with their meeting, as hard spheres 5 Å across, and with the products' parting, by detailed balance with such a meeting (or for a single product, with its falling apart at kT/h). They're forward rates, in the limit of high pressure, with any complex in a steady state. An error of 10 kJ/mol changes one eightfold at 300 °C. The shared entropies' error can be tenfold too, and isn't in the spread."}, "known_errors": ["Against measurements on small molecules, ωB97M-V missed three of our five marks. Its reaction enthalpies are off by 7 kJ/mol on average (8%) in 27 cases with no transition metal, which passed, and by 20 (24%) in 14 with one, which missed. Its 16 rates of abstraction are off threefold on average, which passed. Its 12 other rates are off twentyfold, and their changes between like cases by 106%, which missed. The worst are its only two of transition metals: Ti(NMe2)4 with NH3 is ten million times too slow, for no known reason, and Fe(CO)4 with H2, which changes spin, 20,000 times too fast. Its 20 activation energies are off by 7 kJ/mol (42%), which missed. In that order CCSD(T), which lacks that Ti case, is off by 6%, 16%, elevenfold, eightfold and 21%. Four more cases have no calculated rate. Nearly all the rates are of silanes and germanes, and none is of Mo, W, Ru, Rh or Ir, nor of an exchange between centres, a silylation, an addition to an oxo or a transfer of O.", "In 47 random cases with a rate, most of them small, a separate search from other random starts gave one over ten times higher in 1 (2%), by 300,000 times, and over ten times lower in 2.", "DFT refines only the potential's lowest saddle for a stage, unless that fails. "], "molecules": {"Zn(CH3)2": {"spin": "singlet", "reacting_bonds": ["Zn–C 1.94 Å, order 1.01"], "charges_e": ["Zn +0.48"], "dipole_D": 0.0, "symmetry_number": 6}, "SiH3N(CH3)2": {"spin": "singlet", "reacting_bonds": ["Si–N 1.72 Å, order 1.11"], "charges_e": ["Si +0.34"], "dipole_D": 1.06, "symmetry_number": 1}, "Zn(N(CH3)2)(CH3)": {"spin": "singlet", "reacting_bonds": ["Zn–N 1.82 Å, order 0.97"], "charges_e": ["Zn +0.50"], "dipole_D": 0.34, "symmetry_number": 2}, "SiH3CH3": {"spin": "singlet", "reacting_bonds": ["Si–C 1.87 Å, order 1.10"], "charges_e": ["Si +0.31"], "dipole_D": 0.83, "symmetry_number": 3}}, "reaction_enthalpy_at_298_K_kJ_mol": {"ωB97M-V": 23.8, "PW6B95-D3(BJ)": 22.1, "PBE0-D3(BJ)": 19.9, "r²SCAN-D4": 17.0, "CCSD(T)": 19.1, "range": "6.8 kJ/mol, 33% of their mean size", "signs": "agree"}, "of_which_zero_point_kJ_mol": 0.1, "reaction_entropy_at_298_K_J_mol_K": 0.7, "ωB97M-V_reaction_free_energy_at_1_bar_kJ_mol": {"100 °C": 23.7, "200 °C": 23.9, "300 °C": 24.2, "400 °C": 24.5}, "paths": [{"whole_spin": "singlet", "tries": 128, "path": "The lowest found. A lower one may exist.", "stages": [{"saddle_between": "the reactants' complex and the products' complex, by descents on the potential, whose saddle is like this one", "imaginary_mode_cm-1": "295i", "enthalpy_over_the_free_reactants_at_298_K_kJ_mol": {"ωB97M-V": 79.6, "PW6B95-D3(BJ)": 75.9, "PBE0-D3(BJ)": 72.8, "r²SCAN-D4": 70.8, "CCSD(T)": 66.6, "range": "13.0 kJ/mol, 18% of their mean size", "signs": "agree"}, "of_which_zero_point_kJ_mol": 7.1, "entropy_at_298_K_J_mol_K": -182.9, "parting": ["Zn–C 2.19 Å, order 0.46", "Si–N 1.89 Å, order 0.69"], "forming": ["Zn–N 2.02 Å, order 0.44", "Si–C 2.22 Å, order 0.63"], "other_bonds_between_the_two": ["Zn–Si 2.61 Å, order 0.20"], "charge_on_the_first_reactants_atoms_e": 0.09, "structure_Å": "Zn 0.00 0.00 0.00; C 1.76 -0.83 -0.15; H 2.54 -0.15 0.22; H 2.01 -1.08 -1.20; H 1.82 -1.75 0.44; C -1.10 0.81 1.71; H -2.14 0.83 2.06; H -0.54 1.52 2.35; H -0.75 -0.21 2.01; C -1.59 0.67 -2.45; H -2.50 1.16 -2.85; H -1.47 -0.30 -2.97; H -0.73 1.31 -2.69; N -1.69 0.46 -1.01; C -2.86 -0.35 -0.69; H -2.92 -0.54 0.39; H -3.79 0.15 -1.00; H -2.82 -1.33 -1.21; Si -1.57 2.08 -0.05; H -1.98 2.98 1.08; H -0.16 2.44 -0.44; H -2.45 2.76 -1.09"}], "lowest_complexes_found": [{"what": "the reactants' complex", "enthalpy_over_the_free_reactants_at_298_K_kJ_mol": {"ωB97M-V": -28.9, "PW6B95-D3(BJ)": -23.1, "PBE0-D3(BJ)": -25.6, "r²SCAN-D4": -29.4, "range": "6.3 kJ/mol, 24% of their mean size", "signs": "agree"}, "entropy_at_298_K_J_mol_K": -159.3, "parting": ["Zn–C 1.97 Å, order 1.01", "Si–N 1.75 Å, order 0.95"], "forming": ["Zn–N 2.35 Å, order 0.15", "Si–C 3.41 Å, order 0.03"], "charge_on_the_first_reactants_atoms_e": -0.13}]}], "rates": {"°C": [100, 200, 300, 400], "log10_rate_constant_cm3_per_molecule_and_s": {"ωB97M-V": [-27.1, -24.6, -22.9, -21.7], "PW6B95-D3(BJ)": [-26.6, -24.2, -22.6, -21.4], "PBE0-D3(BJ)": [-26.2, -23.8, -22.3, -21.2], "r²SCAN-D4": [-25.9, -23.6, -22.1, -21.0], "CCSD(T)": [-25.3, -23.2, -21.7, -20.7], "range": [1.8, 1.4, 1.2, 1.0]}, "ωB97M-V_log10_chance_per_collision": [-17.7, -15.2, -13.6, -12.4], "ωB97M-V_limited_at_300_°C_by": "a saddle", "ωB97M-V_tunnelling_factor_at_the_highest_saddle": [1.1, 1.0, 1.0, 1.0]}, "run_times": ["search over shapes, conformers and spins, with the learned potential OrbMol-v2, 4 runs (8 to 14 atoms): 14 to 28 s each on 4 vCPUs (AMD EPYC, Intel Xeon).", "ωB97X-D3(BJ) relaxations and vibrations, and single points in four functionals, in PySCF, 3 runs (8 to 13 atoms): 72 to 245 s each on 4 vCPUs (AMD EPYC).", "ωB97X-D3(BJ) relaxations and vibrations, and single points in four functionals, in PySCF (14 atoms): 336 s on 8 vCPUs (Intel Xeon).", "search for a reaction's path, with the learned potential OrbMol-v2, 2 runs (22 atoms): 707 to 826 s each on 16 vCPUs (AMD EPYC).", "ωB97X-D3(BJ) saddle search and vibrations, and single points in four functionals, in PySCF (22 atoms): 1,439 s on 8 vCPUs (AMD EPYC).", "ωB97X-D3(BJ) relaxation of a complex, its vibrations, and single points in four functionals, in PySCF (22 atoms): 1,844 s on 8 vCPUs (Intel Xeon).", "CCSD(T) in a triple-zeta basis, and MP2 in that and a quadruple-zeta one, in PySCF (22 atoms): 8,370 s on 32 vCPUs (Intel Xeon).", "CCSD(T) in a triple-zeta basis, and MP2 in that and a quadruple-zeta one, in PySCF, 2 runs (9 to 13 atoms): 268 to 349 s each on 8 vCPUs (AMD EPYC, Intel Xeon).", "CCSD(T) in a triple-zeta basis, and MP2 in that and a quadruple-zeta one, in PySCF (14 atoms): 1,382 s on 16 vCPUs (AMD EPYC).", "CCSD(T) in a triple-zeta basis, and MP2 in that and a quadruple-zeta one, in PySCF (8 atoms): 39 s on 4 vCPUs (AMD EPYC)."]}